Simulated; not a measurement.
{"material": "Fm-3m Cu(111) on I4₁22 CdAs₂(100)", "family": "metals on semiconductors and insulators", "design": {"substrate": "CdAs2", "film": "Cu", "fit": 1}, "method": "One abrupt interface between two stoichiometric slabs in vacuum, at 0 K, with the film strained to the substrate. Each crystal was relaxed beforehand in r²SCAN+rVV10 in VASP. The learned potential PET-MAD ranked its faces and endings, and with D3 chose the arrangement, and but for a ferromagnet set the film's thinning and inner displacements and each slab's far face, which DFT holds as they are. r²SCAN+rVV10 in our DFT code (PAW, 480 eV, dipole correction) relaxed up to 6 Å on each side of the interface, and the same atoms of each slab alone, for up to three pairs of endings. The values are those of the pair with the highest work of separation less what its two cuts cost in the potential. Band edges are those of the unstrained bulk crystals in HSE06, plus any spin–orbit shift from r²SCAN in VASP, lined up by the atoms' potentials in each slab's middle, and followed to the interface along any field there.", "check_against_measurements": {"summary": "The barriers were compared with published measurements on 249 pairs, whatever face was measured and with a pair's two barriers related by its measured gap, and were 0.45 eV off for electrons and 0.53 for holes (root mean square), with the largest misses on wide gaps. Their differences between two substrates under one metal beat predicting none, though for electrons only narrowly without the gaps of over 5 eV, but those between two metals on one substrate didn't: they were 0.44 eV off against 0.38, though 70% of those measured at 0.2 eV or more had the right sign. The works were compared with those of 62 pairs, mostly from liquid drops on ceramics or glass and then raised by 28% (the median by which the solid metals' calculated surface energies exceed their liquids' measured surface tensions), and were 0.76 J/m² too high on average, most of all on nitrides, SiC and diamond, and their differences were worse than predicting none (1.04 against 0.54 J/m²). The dipole is unchecked. Where two metals' barriers were calculated to differ by 0.65 eV or more, the measured difference was typically a third of that, so a ranking of metals is the calculation's, and may not hold in real contacts. The 25 electron barriers that were calculated at 0.6 eV or less, with 1.5 eV or more for holes, were 0.5 eV too low on average. About a fifth of the library was added after this comparison: most of its magnets, ordered alloys and semimetals, every crystal of over 24 atoms, and those with Pr, Nd or a noble gas. Eleven electron barriers with those metals, seven of them Cr's, were then 0.77 eV off, or 0.43 without Cr on BN, which was 2.2 eV too low. Three more were stopped unfinished.", "properties": {"electron barrier": {"bar": "missed, with an error in a change of substrate of 0.63 eV, against a bar of 0.40 and 1.31 for predicting no change", "least_change_taken_as_resolved": "0.65 eV"}, "hole barrier": {"bar": "missed, with an error in a change of substrate of 0.80 eV, against a bar of 0.40 and 1.71 for predicting no change", "least_change_taken_as_resolved": "0.8 eV"}}, "failed": {"a barrier's change between two metals on one substrate": "an error of 0.44 eV, against a bar of 0.40 and 0.38 for predicting no change", "work of separation": "an error in a change of 1.04 J/m², against a bar of 0.45 and 0.54 for predicting no change"}}, "warnings": ["Nothing tests whether the two crystals would react, or whether this interface could be grown. Other faces, endings or oxygen contents can give very different values."], "caution": "Some of these results are doubtful; see the notes after them.", "substrate": {"formula": "CdAs2", "space_group": "I4_122", "lattice_lengths_A": [7.997, 7.997, 4.701], "face": "(100)", "cells_in_the_ending": 1, "outer_planes_before_relaxing": "Cd, As at 0.5 Å, As₂ at 2.0 Å", "hse06_gap_eV": 0.91, "spin_orbit_coupling_included": true, "bare_ionisation_energy_eV": 4.49, "bare_electron_affinity_eV": 3.58}, "film": {"formula": "Cu", "space_group": "Fm-3m", "lattice_lengths_A": [3.569, 3.569, 3.569], "face": "(111)", "cells_in_the_ending": 1, "outer_planes_before_relaxing": "Cu, Cu at 2.1 Å", "bare_work_function_eV": 4.82}, "fit": "13 cells of Cu(111) on 2 of CdAs₂(100), with [13-4] along [01-1], in 75.2 Å² and 150 atoms; the film is strained by +3.3% and +1.5% in the plane and −1.5% along its normal", "values": {"electron_barrier_eV": 0.19, "hole_barrier_eV": 0.71, "work_of_separation_J_per_m2": 1.47, "shortest_distance_across_A": 2.28, "interface_dipole_eV": 1.05}, "standard_errors": {"electron_barrier_eV": 0.2, "hole_barrier_eV": 0.2}, "definitions": {"electron_barrier_eV": "The substrate's conduction edge less the Fermi level.", "hole_barrier_eV": "The Fermi level less the substrate's valence edge.", "work_of_separation_J_per_m2": "The energy to part the interface into two relaxed slabs, with the film still strained.", "shortest_distance_across_A": "The shortest distance between an atom of the substrate and one of the film.", "interface_dipole_eV": "How far joining raises the film's levels against the substrate's, from where a common vacuum level puts them.", "standard_errors": "Rough allowances for tied endings, a field in a slab or charge in r²SCAN's bands. They aren't statistical, and leave out the method's own error."}, "search": ["the learned potential PET-MAD, with D3's dispersion, relaxed 32 placings, and has a work of separation of 1.65 J/m² for this one", "CdAs₂ ends, before relaxing and in one cell of its face, in Cd, As at 0.5 Å, As₂ at 2.0 Å"], "other_endings": [], "bonding": "shortest distance across 2.28 Å (Cu–As, the film's atom first); contacts within 1.17 times their covalent radii and 0.7 Å of both atoms' shortest: Cu–As 8.0 per nm² at 2.28–2.61 Å, Cu–Cd 8.0 per nm² at 2.61–2.76 Å", "structure": {"cell_A": [[4.701, 7.997, 0.0], [-4.701, 7.997, 0.0], [0.0, 0.0, 48.0]], "symbols": "Cd As As As As Cd Cd As As As As Cd Cd As As As As Cd Cd As As As As Cd Cd As As As As Cd Cd As As As As Cd Cd As As As As Cd Cd As As As As Cd Cd As As As As Cd Cd As As As As Cd Cd As As As As Cd Cd As As As As Cd Cu Cu Cu Cu Cu Cu Cu Cu Cu Cu Cu Cu Cu Cu Cu Cu Cu Cu Cu Cu Cu Cu Cu Cu Cu Cu Cu Cu Cu Cu Cu Cu Cu Cu Cu Cu Cu Cu Cu Cu Cu Cu Cu Cu Cu Cu Cu Cu Cu Cu Cu Cu Cu Cu Cu Cu Cu Cu Cu Cu Cu Cu Cu Cu Cu Cu Cu Cu Cu Cu Cu Cu Cu Cu Cu Cu Cu Cu", "substrate_atoms": 72, "positions_from_the_learned_potential_A": [[0.08, 8.5, 6.63], [-2.71, 10.2, 6.72], [0.59, 3.61, 8.16], [-1.85, 8.55, 8.33], [-0.54, 10.09, 9.73], [2.3, 4.06, 10.15], [-3.61, 8.09, 10.41], [-0.59, 13.99, 10.77], [2.94, 7.51, 12.27], [0.59, 4.48, 12.27], [1.76, 6.0, 13.79], [-0.0, 8.0, 14.27], [-1.18, 12.0, 14.27], [-2.94, 10.0, 14.75], [0.59, 3.51, 16.27], [-1.76, 8.48, 16.27], [-0.59, 10.0, 17.79], [2.35, 4.0, 18.27], [-3.53, 8.0, 18.27], [-0.59, 13.99, 18.75], [2.94, 7.51, 20.27], [0.59, 4.48, 20.27], [1.76, 6.0, 21.78], [-0.0, 8.0, 22.27], [-1.18, 12.0, 22.27], [-2.94, 10.0, 22.75], [0.59, 3.51, 24.27], [-1.76, 8.48, 24.27], [-0.57, 9.99, 25.77], [-2.27, 12.12, 26.12], [-3.47, 8.08, 26.38], [-0.54, 14.06, 26.78], [2.98, 7.53, 28.39], [0.56, 4.4, 28.01], [1.79, 5.75, 29.59], [-1.48, 10.53, 29.13], [0.08, 0.51, 6.63], [1.99, 10.2, 6.72], [0.59, 11.6, 8.16], [2.85, 8.55, 8.33], [-0.54, 2.1, 9.73], [2.3, 12.06, 10.15], [1.09, 8.09, 10.41], [-0.59, 5.99, 10.77], [-1.76, 7.51, 12.27], [0.59, 12.48, 12.27], [-2.94, 6.0, 13.79], [4.7, 8.0, 14.27], [-1.18, 4.0, 14.27], [1.76, 10.0, 14.75], [0.59, 11.51, 16.27], [2.94, 8.48, 16.27], [-0.59, 2.0, 17.79], [2.35, 12.0, 18.27], [1.18, 8.0, 18.27], [-0.59, 6.0, 18.75], [-1.76, 7.51, 20.27], [0.59, 12.48, 20.27], [-2.94, 6.0, 21.78], [4.7, 8.0, 22.27], [-1.18, 4.0, 22.27], [1.76, 10.0, 22.75], [0.59, 11.51, 24.27], [2.94, 8.48, 24.27], [-0.6, 2.01, 25.77], [-2.36, 4.1, 26.23], [1.26, 8.05, 26.39], [-0.58, 6.08, 26.67], [-1.65, 7.62, 28.3], [0.57, 12.42, 28.22], [-2.93, 6.04, 29.6], [-1.07, 2.45, 29.15], [-2.15, 6.78, 41.37], [-0.72, 6.38, 39.37], [-1.08, 7.83, 37.37], [-2.2, 6.83, 35.38], [-0.79, 6.44, 33.4], [-1.16, 7.94, 31.27], [-0.34, 4.93, 41.37], [1.09, 4.53, 39.37], [0.72, 5.98, 37.37], [-0.37, 4.97, 35.38], [1.06, 4.58, 33.34], [0.56, 6.14, 31.46], [1.46, 3.09, 41.37], [-1.8, 10.68, 39.37], [-2.17, 12.13, 37.37], [1.43, 3.13, 35.36], [-1.84, 10.75, 33.35], [-2.14, 12.16, 31.27], [1.83, 12.32, 41.37], [-1.44, 3.92, 39.37], [-1.81, 5.37, 37.37], [1.8, 12.35, 35.37], [-1.45, 3.94, 33.39], [-1.78, 5.31, 31.44], [-1.07, 2.47, 41.37], [0.37, 2.07, 39.37], [0.0, 3.52, 37.37], [-1.09, 2.5, 35.37], [0.37, 2.11, 33.36], [0.0, 3.55, 31.37], [-3.96, 8.62, 41.37], [-2.52, 8.22, 39.37], [-2.89, 9.67, 37.37], [-3.98, 8.66, 35.37], [-2.56, 8.28, 33.33], [-2.93, 9.75, 31.29], [1.1, 9.86, 41.37], [2.54, 9.45, 39.37], [2.17, 10.9, 37.37], [1.06, 9.89, 35.36], [2.49, 9.49, 33.37], [2.14, 10.91, 31.33], [2.91, 8.01, 41.37], [4.35, 7.61, 39.37], [3.98, 9.06, 37.37], [2.88, 8.05, 35.38], [4.31, 7.67, 33.38], [3.92, 9.12, 31.37], [0.02, 14.16, 41.37], [-3.25, 5.76, 39.37], [-3.62, 7.21, 37.37], [-0.02, 14.2, 35.37], [-3.29, 5.81, 33.39], [-3.72, 7.34, 31.38], [0.38, 7.39, 41.37], [1.81, 6.99, 39.37], [1.45, 8.44, 37.37], [0.35, 7.44, 35.37], [1.8, 7.05, 33.39], [1.4, 8.5, 31.34], [2.19, 5.55, 41.37], [-1.08, 13.14, 39.37], [3.25, 6.6, 37.37], [2.16, 5.58, 35.36], [-1.1, 13.18, 33.34], [3.26, 6.67, 31.37], [-0.71, 11.7, 41.37], [0.73, 11.3, 39.37], [0.36, 12.75, 37.37], [-0.73, 11.74, 35.36], [0.73, 11.35, 33.36], [0.33, 12.77, 31.34], [-1.43, 9.24, 41.37], [0.01, 8.84, 39.37], [-0.36, 10.29, 37.37], [-1.46, 9.28, 35.35], [-0.03, 8.85, 33.35], [-0.35, 10.31, 31.42]], "relaxed_positions_A": [[0.08, 8.5, 6.63], [-2.71, 10.2, 6.72], [0.59, 3.61, 8.16], [-1.85, 8.55, 8.33], [-0.54, 10.09, 9.73], [2.3, 4.06, 10.15], [-3.61, 8.09, 10.41], [-0.59, 13.99, 10.77], [2.94, 7.51, 12.27], [0.59, 4.48, 12.27], [1.76, 6.0, 13.79], [0.0, 8.0, 14.27], [-1.18, 12.0, 14.27], [-2.94, 10.0, 14.75], [0.59, 3.51, 16.27], [-1.76, 8.48, 16.27], [-0.59, 10.0, 17.79], [2.35, 4.0, 18.27], [-3.53, 8.0, 18.27], [-0.59, 13.99, 18.75], [2.94, 7.51, 20.27], [0.59, 4.48, 20.27], [1.76, 6.0, 21.78], [0.0, 8.0, 22.27], [-1.18, 12.0, 22.27], [-2.94, 10.0, 22.75], [0.59, 3.51, 24.27], [-1.76, 8.48, 24.27], [-0.56, 9.98, 25.78], [-2.27, 12.07, 26.14], [-3.46, 8.05, 26.37], [-0.53, 14.03, 26.73], [3.02, 7.52, 28.34], [0.57, 4.4, 28.04], [1.81, 5.8, 29.6], [-1.55, 10.59, 29.11], [0.08, 0.51, 6.63], [1.99, 10.2, 6.72], [0.59, 11.6, 8.16], [2.85, 8.55, 8.33], [-0.54, 2.1, 9.73], [2.3, 12.06, 10.15], [1.09, 8.09, 10.41], [-0.59, 5.99, 10.77], [-1.76, 7.51, 12.27], [0.59, 12.48, 12.27], [-2.94, 6.0, 13.79], [4.7, 8.0, 14.27], [-1.18, 4.0, 14.27], [1.76, 10.0, 14.75], [0.59, 11.51, 16.27], [2.94, 8.48, 16.27], [-0.59, 2.0, 17.79], [2.35, 12.0, 18.27], [1.18, 8.0, 18.27], [-0.59, 6.0, 18.75], [-1.76, 7.51, 20.27], [0.59, 12.48, 20.27], [-2.94, 6.0, 21.78], [4.7, 8.0, 22.27], [-1.18, 4.0, 22.27], [1.76, 10.0, 22.75], [0.59, 11.51, 24.27], [2.94, 8.48, 24.27], [-0.58, 1.99, 25.78], [-2.36, 4.03, 26.25], [1.26, 8.02, 26.38], [-0.58, 6.04, 26.62], [-1.62, 7.6, 28.26], [0.58, 12.42, 28.24], [-2.93, 6.06, 29.61], [-1.15, 2.51, 29.16], [-2.18, 6.81, 41.41], [-0.75, 6.4, 39.42], [-1.12, 7.86, 37.42], [-2.21, 6.84, 35.4], [-0.79, 6.45, 33.41], [-1.16, 7.93, 31.28], [-0.38, 4.96, 41.41], [1.06, 4.56, 39.42], [0.69, 6.01, 37.42], [-0.38, 4.99, 35.41], [1.06, 4.58, 33.37], [0.56, 6.12, 31.48], [1.43, 3.12, 41.41], [-1.83, 10.71, 39.42], [-2.2, 12.16, 37.42], [1.42, 3.15, 35.4], [-1.84, 10.77, 33.38], [-2.16, 12.17, 31.29], [1.79, 12.34, 41.41], [-1.47, 3.94, 39.42], [-1.84, 5.39, 37.42], [1.79, 12.37, 35.4], [-1.46, 3.95, 33.42], [-1.78, 5.29, 31.45], [-1.1, 2.5, 41.41], [0.34, 2.1, 39.42], [-0.03, 3.55, 37.42], [-1.1, 2.52, 35.4], [0.36, 2.11, 33.38], [-0.0, 3.54, 31.39], [-3.99, 8.65, 41.41], [-2.56, 8.25, 39.42], [-2.92, 9.7, 37.42], [-4.0, 8.68, 35.4], [-2.56, 8.28, 33.36], [-2.92, 9.76, 31.33], [1.07, 9.88, 41.41], [2.51, 9.48, 39.42], [2.14, 10.93, 37.42], [1.04, 9.91, 35.39], [2.49, 9.49, 33.4], [2.13, 10.9, 31.38], [2.88, 8.04, 41.41], [4.31, 7.64, 39.42], [3.95, 9.09, 37.42], [2.87, 8.07, 35.42], [4.3, 7.68, 33.4], [3.92, 9.12, 31.38], [-0.01, 14.19, 41.41], [-3.28, 5.79, 39.42], [-3.65, 7.24, 37.42], [-0.03, 14.22, 35.4], [-3.3, 5.81, 33.4], [-3.73, 7.35, 31.39], [0.35, 7.42, 41.41], [1.78, 7.02, 39.42], [1.42, 8.47, 37.42], [0.34, 7.46, 35.41], [1.79, 7.05, 33.41], [1.4, 8.49, 31.36], [2.16, 5.58, 41.41], [-1.11, 13.17, 39.42], [3.22, 6.63, 37.42], [2.15, 5.59, 35.39], [-1.11, 13.19, 33.37], [3.26, 6.68, 31.39], [-0.74, 11.73, 41.41], [0.7, 11.33, 39.42], [0.33, 12.78, 37.42], [-0.74, 11.76, 35.4], [0.71, 11.36, 33.37], [0.34, 12.77, 31.36], [-1.46, 9.27, 41.41], [-0.02, 8.87, 39.42], [-0.39, 10.32, 37.42], [-1.47, 9.3, 35.38], [-0.04, 8.86, 33.36], [-0.36, 10.32, 31.41]], "largest_force_eV_per_A": 0.024}, "notes_on_the_results": {"known_limit": "An outer plane is only partly filled on CdAs₂(100) (which keeps Cd of a plane of Cd₂). Such a face's bare levels may be far from a real surface's, and so may the line-up where the crystals hardly bond. Against measurements of liquid metals on crystals with a gap, this method's works of separation did worse than predicting no change. They are those of ideal, clean faces, and can be many times the measured ones, above all on diamond, SiC and nitrides. Our DFT code often warns that a k-mesh, which is shifted off Γ, lacks the crystal's symmetry. For 107 bulk crystals with that warning, the HSE06 gaps were within 0.1 eV of VASP's. Its effect on the slabs is untested. ", "warnings": ["The Fermi level has reached r²SCAN's own conduction band, whose carriers hold it back, so the barriers are less sure. The edges are read just behind the relaxed atoms.", "The interface has rearranged, moving an atom of Cd in CdAs₂ by 1.9 Å. The work includes that, and another search could end elsewhere."]}, "run_times": ["structure search with the learned potential PET-MAD and D3 (150 atoms): 288 s on 16 vCPUs (AMD EPYC).", "r²SCAN+rVV10 potentials and edges of a bulk crystal in our DFT code (6 atoms): 7 s on 16 vCPUs (AMD EPYC).", "HSE06 band edges of a bulk crystal in our DFT code (6 atoms): 24 s on 16 vCPUs (AMD EPYC).", "r²SCAN+rVV10 relaxation of a slab in our DFT code, 3 runs (72 to 150 atoms): 44 to 508 s each on 16 vCPUs (AMD EPYC, Intel Xeon).", "r²SCAN+rVV10 single point of a slab in our DFT code, 3 runs (72 to 150 atoms): 114 to 758 s each on 16 vCPUs (AMD EPYC, Intel Xeon)."]}